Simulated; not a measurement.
{"material": "P4/mmm CoPt(100) on P6₃/mmc BN(0001)", "family": "metals on semiconductors and insulators", "design": {"substrate": "BN", "film": "CoPt", "fit": 1}, "method": "One abrupt interface between two stoichiometric slabs in vacuum, at 0 K, with the film strained to the substrate. Indices are on the axes of each space group's standard setting. Each crystal was relaxed beforehand in r²SCAN+rVV10 in VASP. The learned potential PET-MAD ranked its faces and endings, and with D3 chose the arrangement, and but for magnetic metals and some other magnets set the film's thinning and inner displacements and each slab's far face, which DFT holds as they are. r²SCAN+rVV10 in our DFT code (PAW, 480 eV, dipole correction) relaxed up to 6 Å on each side of the interface, and the same atoms of each slab alone, for up to three pairs of endings. The values are those of the pair with the highest work of separation less the cost of its two cuts, which is the potential's with the bare slabs' gain in DFT taken off. Band edges are those of the unstrained bulk crystals in HSE06, plus any spin–orbit shift, lined up by the atoms' potentials in each slab's middle, and followed to the interface along any field there.", "check_against_measurements": {"summary": "The barriers were compared with published measurements on 249 pairs, whatever face was measured and with a pair's two barriers related by its measured gap, and were 0.45 eV off for electrons and 0.53 for holes (root mean square), with the largest misses on wide gaps. Their differences between two substrates under one metal beat predicting none, though for electrons only narrowly without the gaps of over 5 eV, but those between two metals on one substrate didn't: they were 0.44 eV off against 0.38, though 70% of those measured at 0.2 eV or more had the right sign. The works were compared with those of 62 pairs, mostly from liquid drops on ceramics or glass and then raised by 28% (the median by which the solid metals' calculated surface energies exceed their liquids' measured surface tensions), and were 0.76 J/m² too high on average, most of all on nitrides, SiC and diamond, and their differences were worse than predicting none (1.04 against 0.54 J/m²). The dipole is unchecked. Where two metals' barriers were calculated to differ by 0.65 eV or more, the measured difference was typically a third of that, so a ranking of metals is the calculation's, and may not hold in real contacts. The 25 electron barriers that were calculated at 0.6 eV or less, with 1.5 eV or more for holes, were 0.5 eV too low on average. About a fifth of the library was added after this comparison: most of its magnets, ordered alloys and semimetals, every crystal of over 24 atoms, and those with Pr, Nd or a noble gas. Eleven electron barriers with those metals, seven of them Cr's, were then 0.77 eV off, or 0.43 without Cr on BN, which was 2.2 eV too low. Three more were stopped unfinished.", "properties": {"electron barrier": {"bar": "missed, with an error in a change of substrate of 0.63 eV, against a bar of 0.40 and 1.31 for predicting no change", "least_change_taken_as_resolved": "0.65 eV"}, "hole barrier": {"bar": "missed, with an error in a change of substrate of 0.80 eV, against a bar of 0.40 and 1.71 for predicting no change", "least_change_taken_as_resolved": "0.8 eV"}}, "failed": {"a barrier's change between two metals on one substrate": "an error of 0.44 eV, against a bar of 0.40 and 0.38 for predicting no change", "work of separation": "an error in a change of 1.04 J/m², against a bar of 0.45 and 0.54 for predicting no change"}}, "known_limit": "Against measurements of liquid metals on crystals with a gap, this method's works of separation did worse than predicting no change. They are those of ideal, clean faces, and can be many times the measured ones, above all on diamond, SiC and nitrides.", "warnings": ["Nothing tests how far the two crystals would react in time, or whether this interface could be grown. Other faces, endings or oxygen contents can give very different values."], "caution": "Some of these results are doubtful; see the notes after them.", "substrate": {"formula": "BN", "space_group": "P6_3/mmc", "lattice_lengths_A": [2.502, 2.502, 6.471], "face": "(0001)", "cells_in_the_ending": 1, "outer_planes_before_relaxing": "BN, BN at 3.2 Å", "on_the_relaxed_bare_face": "each element's outermost atom lies at a depth of 0.0 Å for B and 0.0 Å for N", "hse06_gap_eV": 5.5, "r2scan_rvv10_gap_without_spin_orbit_coupling_eV": 4.72, "spin_orbit_coupling_included": false, "bare_ionisation_energy_eV": 6.57, "bare_electron_affinity_eV": 1.07}, "film": {"formula": "CoPt", "space_group": "P4/mmm", "lattice_lengths_A": [2.672, 2.672, 3.711], "face": "(100)", "cells_in_the_ending": 1, "outer_planes_before_relaxing": "Co, Pt at 1.3 Å, Co at 2.7 Å", "on_the_relaxed_bare_face": "each element's outermost atom lies at a depth of 0.0 Å for Co and 1.1 Å for Pt", "note": "The lattice lengths are the unstrained crystal's, and the bare levels the strained film's.", "bare_work_function_eV": 4.45}, "fit": "6 cells of CoPt(100) on 11 of BN(0001), with [02-1] along [5-4-10], in 59.6 Å² and 192 atoms; the film is strained by +2.5% and −2.2% in the plane and −0.2% along its normal", "values": {"electron_barrier_eV": 2.14, "hole_barrier_eV": 3.37, "work_of_separation_J_per_m2": 0.58, "shortest_distance_across_A": 2.42, "interface_dipole_eV": 1.25}, "standard_errors": {}, "definitions": {"electron_barrier_eV": "The substrate's conduction edge less the Fermi level.", "hole_barrier_eV": "The Fermi level less the substrate's valence edge.", "work_of_separation_J_per_m2": "The energy to part the interface into two relaxed slabs, with the film still strained.", "shortest_distance_across_A": "The shortest distance between an atom of the substrate and one of the film.", "interface_dipole_eV": "How far joining raises the film's levels against the substrate's, from where a common vacuum level puts them."}, "search": ["the learned potential PET-MAD, with D3's dispersion, relaxed 32 placings of 2 pairs of endings, and has a work of separation of 1.28 J/m² for this one", "BN ends, before relaxing and in one cell of its face, in BN, BN at 3.2 Å", "CoPt ends, before relaxing and in one cell of its face, in Co, Pt at 1.3 Å, Co at 2.7 Å", "CoPt's (100) is (110) on the fcc-like axes that are often used for it", "the potential has no spin, and was given Ni in place of Co", "in the search, ferromagnetic CoPt kept its bulk's structure throughout"], "other_endings": ["in the same DFT with CoPt ending in Pt, Co at 1.3 Å, Pt at 2.7 Å, which ranks 0.06 J/m² behind: electron barrier 2.29 eV, hole barrier 3.21 eV, dipole +1.35 eV and work of separation 0.74 J/m², with a bare work function of 4.71 eV for CoPt and Pt–N nearest across (its joined cell's furthest atom, of N, moved 0.27 Å)"], "bonding": "shortest distance across 2.42 Å (Co–N, the film's atom first); contacts within 1.17 times their covalent radii and 0.7 Å of both atoms' shortest: none", "structure": {"cell_A": [[-1.251, 6.501, 0.0], [-8.758, -2.167, 0.0], [0.0, 0.0, 44.8]], "symbols": "B N B N B N B N B N B N B N B N B N B N B N B N B N B N B N B N B N B N B N B N B N B N B N B N B N B N B N B N B N B N B N B N B N B N B N B N B N B N B N B N B N B N B N B N B N B N B N B N B N B N B N B N B N B N B N B N B N B N B N B N B N B N B N B N B N B N Pt Co Pt Co Pt Co Pt Co Pt Co Pt Co Pt Co Pt Co Pt Co Pt Co Pt Co Pt Co Pt Co Pt Co Pt Co Pt Co Pt Co Pt Co Pt Co Pt Co Pt Co Pt Co Pt Co Pt Co Pt Co Pt Co Pt Co Pt Co Pt Co Pt Co", "substrate_atoms": 132, "positions_from_the_learned_potential_A": [[-7.49, 1.44, 7.03], [-6.24, 0.72, 7.03], [-6.27, 0.71, 10.36], [-7.52, 1.44, 10.36], [-7.51, 1.44, 13.73], [-6.26, 0.72, 13.73], [-6.26, 0.72, 16.96], [-7.51, 1.44, 16.96], [-7.51, 1.44, 20.32], [-6.26, 0.72, 20.32], [-6.29, 0.7, 23.92], [-7.54, 1.46, 23.85], [-8.74, 3.61, 7.03], [-7.49, 2.89, 7.03], [-7.52, 2.88, 10.36], [-8.77, 3.6, 10.36], [-8.76, 3.61, 13.73], [-7.51, 2.89, 13.73], [-7.51, 2.89, 16.96], [-8.76, 3.61, 16.96], [-8.77, 3.61, 20.31], [-7.51, 2.88, 20.31], [-7.53, 2.9, 23.71], [-8.8, 3.61, 23.59], [-4.99, 1.44, 7.03], [-3.74, 0.72, 7.03], [-3.76, 0.71, 10.36], [-5.01, 1.44, 10.36], [-5.0, 1.44, 13.73], [-3.75, 0.72, 13.73], [-3.75, 0.72, 16.96], [-5.0, 1.44, 16.96], [-5.01, 1.44, 20.31], [-3.76, 0.72, 20.31], [-3.77, 0.7, 23.71], [-5.04, 1.42, 23.8], [-6.24, 3.61, 7.03], [-4.99, 2.89, 7.03], [-5.01, 2.88, 10.36], [-6.27, 3.6, 10.36], [-6.26, 3.61, 13.73], [-5.0, 2.89, 13.73], [-5.0, 2.89, 16.96], [-6.26, 3.61, 16.96], [-6.26, 3.61, 20.32], [-5.01, 2.88, 20.31], [-5.04, 2.88, 23.78], [-6.27, 3.6, 23.61], [-6.24, -0.72, 7.03], [-6.24, 5.06, 7.03], [-6.27, 5.05, 10.36], [-6.27, -0.73, 10.36], [-6.26, -0.72, 13.73], [-6.26, 5.06, 13.73], [-6.26, 5.06, 16.96], [-6.26, -0.72, 16.96], [-6.26, -0.73, 20.32], [-6.26, 5.05, 20.31], [-6.26, 5.04, 23.7], [-6.29, -0.75, 23.82], [-2.49, 1.44, 7.03], [-1.23, 0.72, 7.03], [-1.26, 0.71, 10.36], [-2.51, 1.44, 10.36], [-2.5, 1.44, 13.73], [-1.25, 0.72, 13.73], [-1.25, 0.72, 16.96], [-2.5, 1.44, 16.96], [-2.51, 1.44, 20.31], [-1.26, 0.72, 20.31], [-1.3, 0.73, 23.81], [-2.53, 1.44, 23.59], [-3.74, 3.61, 7.03], [-2.49, 2.89, 7.03], [-2.51, 2.88, 10.36], [-3.76, 3.6, 10.36], [-3.75, 3.61, 13.73], [-2.5, 2.89, 13.73], [-2.5, 2.89, 16.96], [-3.75, 3.61, 16.96], [-3.76, 3.61, 20.31], [-2.51, 2.88, 20.31], [-2.52, 2.88, 23.67], [-3.78, 3.6, 23.75], [-3.74, -0.72, 7.03], [-3.74, 5.06, 7.03], [-3.76, 5.05, 10.36], [-3.76, -0.73, 10.36], [-3.75, -0.72, 13.73], [-3.75, 5.06, 13.73], [-3.75, 5.06, 16.96], [-3.75, -0.72, 16.96], [-3.76, -0.73, 20.31], [-3.76, 5.05, 20.31], [-3.79, 5.06, 23.76], [-3.78, -0.73, 23.59], [-8.74, -0.72, 7.03], [-7.49, -1.44, 7.03], [-7.52, -1.45, 10.36], [-8.77, -0.73, 10.36], [-8.76, -0.72, 13.73], [-7.51, -1.44, 13.73], [-7.51, -1.44, 16.96], [-8.76, -0.72, 16.96], [-8.77, -0.73, 20.31], [-7.51, -1.45, 20.32], [-7.54, -1.47, 23.78], [-8.78, -0.72, 23.83], [-1.23, 3.61, 7.03], [-8.74, 0.72, 7.03], [-8.77, 0.71, 10.36], [-1.26, 3.6, 10.36], [-1.25, 3.61, 13.73], [-8.76, 0.72, 13.73], [-8.76, 0.72, 16.96], [-1.25, 3.61, 16.96], [-1.26, 3.61, 20.31], [-8.77, 0.72, 20.31], [-8.8, 0.74, 23.82], [-1.29, 3.61, 23.56], [-2.49, 5.78, 7.03], [-1.23, 5.06, 7.03], [-1.26, 5.05, 10.36], [-2.51, 5.77, 10.36], [-2.5, 5.78, 13.73], [-1.25, 5.06, 13.73], [-1.25, 5.06, 16.96], [-2.5, 5.78, 16.96], [-2.51, 5.77, 20.31], [-1.26, 5.05, 20.31], [-1.28, 5.04, 23.66], [-2.53, 5.77, 23.76], [-6.96, 0.36, 37.77], [-4.78, 0.9, 36.43], [-6.96, 0.36, 35.1], [-4.78, 0.9, 33.77], [-6.96, 0.36, 32.43], [-4.78, 0.9, 31.1], [-6.96, 0.36, 29.76], [-4.78, 0.9, 28.43], [-6.96, 0.36, 27.1], [-4.78, 0.9, 25.76], [-5.92, 2.88, 37.77], [-3.73, 3.43, 36.43], [-5.92, 2.88, 35.1], [-3.73, 3.43, 33.77], [-5.92, 2.88, 32.43], [-3.73, 3.43, 31.1], [-5.92, 2.88, 29.76], [-3.73, 3.43, 28.43], [-5.92, 2.88, 27.1], [-3.73, 3.43, 25.76], [-9.26, 4.33, 37.77], [-7.07, 4.87, 36.43], [-9.26, 4.33, 35.1], [-7.07, 4.87, 33.77], [-9.26, 4.33, 32.43], [-7.07, 4.87, 31.1], [-9.26, 4.33, 29.76], [-7.07, 4.87, 28.43], [-9.26, 4.33, 27.1], [-7.07, 4.87, 25.76], [-2.59, 1.44, 37.77], [-0.4, 1.98, 36.43], [-2.59, 1.44, 35.1], [-0.4, 1.98, 33.77], [-2.59, 1.44, 32.43], [-0.4, 1.98, 31.1], [-2.59, 1.44, 29.76], [-0.4, 1.98, 28.43], [-2.59, 1.44, 27.1], [-0.4, 1.98, 25.76], [-1.54, 3.97, 37.77], [-8.11, 2.34, 36.43], [-1.54, 3.97, 35.1], [-8.11, 2.34, 33.77], [-1.54, 3.97, 32.43], [-8.11, 2.34, 31.1], [-1.54, 3.97, 29.76], [-8.11, 2.34, 28.43], [-1.54, 3.97, 27.1], [-8.11, 2.34, 25.76], [-4.88, 5.41, 37.77], [-2.69, 5.95, 36.43], [-4.88, 5.41, 35.1], [-2.69, 5.95, 33.77], [-4.88, 5.41, 32.43], [-2.69, 5.95, 31.1], [-4.88, 5.41, 29.76], [-2.69, 5.95, 28.43], [-4.88, 5.41, 27.1], [-2.69, 5.95, 25.76]], "relaxed_positions_A": [[-7.49, 1.44, 7.03], [-6.24, 0.72, 7.03], [-6.27, 0.71, 10.36], [-7.52, 1.44, 10.36], [-7.51, 1.44, 13.73], [-6.26, 0.72, 13.73], [-6.26, 0.72, 16.96], [-7.51, 1.44, 16.96], [-7.53, 1.45, 20.2], [-6.28, 0.72, 20.2], [-6.3, 0.72, 23.44], [-7.55, 1.45, 23.42], [-8.74, 3.61, 7.03], [-7.49, 2.89, 7.03], [-7.52, 2.88, 10.36], [-8.77, 3.6, 10.36], [-8.76, 3.61, 13.73], [-7.51, 2.89, 13.73], [-7.51, 2.89, 16.96], [-8.76, 3.61, 16.96], [-8.78, 3.61, 20.2], [-7.53, 2.89, 20.2], [-7.55, 2.9, 23.42], [-8.8, 3.62, 23.42], [-4.99, 1.44, 7.03], [-3.74, 0.72, 7.03], [-3.76, 0.71, 10.36], [-5.01, 1.44, 10.36], [-5.0, 1.44, 13.73], [-3.75, 0.72, 13.73], [-3.75, 0.72, 16.96], [-5.0, 1.44, 16.96], [-5.03, 1.44, 20.21], [-3.77, 0.72, 20.21], [-3.79, 0.73, 23.46], [-5.05, 1.44, 23.47], [-6.24, 3.61, 7.03], [-4.99, 2.89, 7.03], [-5.01, 2.88, 10.36], [-6.27, 3.6, 10.36], [-6.26, 3.61, 13.73], [-5.0, 2.89, 13.73], [-5.0, 2.89, 16.96], [-6.26, 3.61, 16.96], [-6.28, 3.61, 20.2], [-5.03, 2.89, 20.21], [-5.06, 2.89, 23.53], [-6.29, 3.62, 23.42], [-6.24, -0.72, 7.03], [-6.24, 5.06, 7.03], [-6.27, 5.05, 10.36], [-6.27, -0.73, 10.36], [-6.26, -0.72, 13.73], [-6.26, 5.06, 13.73], [-6.26, 5.06, 16.96], [-6.26, -0.72, 16.96], [-6.28, -0.72, 20.2], [-6.28, 5.06, 20.2], [-6.29, 5.06, 23.42], [-6.3, -0.72, 23.4], [-2.49, 1.44, 7.03], [-1.23, 0.72, 7.03], [-1.26, 0.71, 10.36], [-2.51, 1.44, 10.36], [-2.5, 1.44, 13.73], [-1.25, 0.72, 13.73], [-1.25, 0.72, 16.96], [-2.5, 1.44, 16.96], [-2.52, 1.45, 20.22], [-1.27, 0.72, 20.22], [-1.29, 0.74, 23.55], [-2.54, 1.45, 23.45], [-3.74, 3.61, 7.03], [-2.49, 2.89, 7.03], [-2.51, 2.88, 10.36], [-3.76, 3.6, 10.36], [-3.75, 3.61, 13.73], [-2.5, 2.89, 13.73], [-2.5, 2.89, 16.96], [-3.75, 3.61, 16.96], [-3.78, 3.61, 20.21], [-2.52, 2.89, 20.22], [-2.54, 2.89, 23.54], [-3.8, 3.61, 23.64], [-3.74, -0.72, 7.03], [-3.74, 5.06, 7.03], [-3.76, 5.05, 10.36], [-3.76, -0.73, 10.36], [-3.75, -0.72, 13.73], [-3.75, 5.06, 13.73], [-3.75, 5.06, 16.96], [-3.75, -0.72, 16.96], [-3.78, -0.72, 20.21], [-3.78, 5.06, 20.22], [-3.8, 5.07, 23.61], [-3.79, -0.72, 23.44], [-8.74, -0.72, 7.03], [-7.49, -1.44, 7.03], [-7.52, -1.45, 10.36], [-8.77, -0.73, 10.36], [-8.76, -0.72, 13.73], [-7.51, -1.44, 13.73], [-7.51, -1.44, 16.96], [-8.76, -0.72, 16.96], [-8.78, -0.72, 20.21], [-7.53, -1.44, 20.2], [-7.55, -1.44, 23.45], [-8.8, -0.71, 23.5], [-1.23, 3.61, 7.03], [-8.74, 0.72, 7.03], [-8.77, 0.71, 10.36], [-1.26, 3.6, 10.36], [-1.25, 3.61, 13.73], [-8.76, 0.72, 13.73], [-8.76, 0.72, 16.96], [-1.25, 3.61, 16.96], [-1.27, 3.61, 20.21], [-8.78, 0.72, 20.21], [-8.8, 0.74, 23.46], [-1.3, 3.62, 23.45], [-2.49, 5.78, 7.03], [-1.23, 5.06, 7.03], [-1.26, 5.05, 10.36], [-2.51, 5.77, 10.36], [-2.5, 5.78, 13.73], [-1.25, 5.06, 13.73], [-1.25, 5.06, 16.96], [-2.5, 5.78, 16.96], [-2.52, 5.78, 20.22], [-1.27, 5.06, 20.21], [-1.29, 5.06, 23.52], [-2.54, 5.79, 23.65], [-6.91, 0.4, 38.05], [-4.72, 0.94, 36.72], [-6.91, 0.4, 35.39], [-4.72, 0.94, 34.05], [-6.91, 0.4, 32.72], [-4.72, 0.94, 31.39], [-6.91, 0.38, 30.04], [-4.73, 0.9, 28.71], [-6.91, 0.27, 27.31], [-4.71, 0.8, 26.23], [-5.87, 2.92, 38.05], [-3.68, 3.47, 36.72], [-5.87, 2.92, 35.39], [-3.68, 3.47, 34.05], [-5.87, 2.92, 32.72], [-3.68, 3.47, 31.39], [-5.88, 2.91, 30.04], [-3.71, 3.43, 28.74], [-5.85, 2.79, 27.27], [-3.71, 3.35, 26.06], [-9.21, 4.37, 38.05], [-7.02, 4.91, 36.72], [-9.21, 4.37, 35.39], [-7.02, 4.91, 34.05], [-9.21, 4.37, 32.72], [-7.02, 4.91, 31.39], [-9.21, 4.36, 30.03], [-7.03, 4.81, 28.7], [-9.3, 4.31, 27.28], [-7.05, 4.74, 26.28], [-2.54, 1.48, 38.05], [-0.35, 2.02, 36.72], [-2.54, 1.48, 35.39], [-0.35, 2.02, 34.05], [-2.54, 1.48, 32.72], [-0.35, 2.02, 31.39], [-2.54, 1.48, 30.04], [-0.36, 2.01, 28.71], [-2.55, 1.4, 27.31], [-0.38, 2.01, 26.25], [-1.49, 4.01, 38.05], [-8.06, 2.38, 36.72], [-1.49, 4.01, 35.39], [-8.06, 2.38, 34.05], [-1.49, 4.01, 32.72], [-8.06, 2.38, 31.39], [-1.48, 4.01, 30.04], [-8.08, 2.33, 28.69], [-1.61, 3.97, 27.28], [-8.11, 2.27, 26.32], [-4.83, 5.45, 38.05], [-2.64, 5.99, 36.72], [-4.83, 5.45, 35.39], [-2.64, 5.99, 34.05], [-4.83, 5.45, 32.72], [-2.64, 5.99, 31.39], [-4.85, 5.46, 30.05], [-2.66, 5.96, 28.74], [-4.81, 5.32, 27.3], [-2.69, 5.98, 26.06]], "largest_force_eV_per_A": 0.103}, "notes_on_the_results": {"warnings": ["Relaxation hadn't settled in the joined cell (0.10 eV/Å).", "The pairs of endings don't all have the same shares of the elements at their interfaces. Between those that differ, the true order depends on the elements' chemical potentials, which the ranking leaves out."]}, "run_times": ["structure search with the learned potential PET-MAD and D3 (192 atoms): 838 s on 16 vCPUs (AMD EPYC).", "r²SCAN+rVV10 potentials and edges of a bulk crystal in our DFT code (4 atoms): 3 s on 16 vCPUs (AMD EPYC).", "HSE06 band edges of a bulk crystal in our DFT code (4 atoms): 4 s on 16 vCPUs (AMD EPYC).", "r²SCAN+rVV10 relaxation of a slab in our DFT code, 7 runs (60 to 192 atoms): 37 to 4,282 s each on 16 vCPUs (AMD EPYC, Intel Xeon).", "r²SCAN+rVV10 single point of a slab in our DFT code, 2 runs (192 atoms): 1,008 to 1,215 s each on 60 vCPUs (AMD EPYC, Intel Xeon).", "r²SCAN+rVV10 single point of a slab in our DFT code, 3 runs (60 to 132 atoms): 58 to 171 s each on 16 vCPUs (AMD EPYC, Intel Xeon).", "HSE06 band edges of BN, at listed points and over the zone, in our DFT code (4 atoms): 6 s on 16 vCPUs (AMD EPYC)."]}